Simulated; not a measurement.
{"formula": "K6CdF12", "space_group": "R-3", "property": "magnetic ground state among collinear orders", "method": {"name": "r²SCAN", "program": "dft", "known_error": "On oxides and halides that come out as metals without a U in our tests, it told rightly whether a magnet has a net moment or is an antiferromagnet in 25 of 44, and gave moments to 32 of 38 that have no magnetic order. Its competing phases and elements may have used any of our builds. Put on one zero, their energies agreed within 0.13 meV per atom in nine of ten, but about one magnetic run in fifty ended in another state."}, "notes": ["The moments are spins alone, and a site's is that within a sphere whose radius is about 0.4 of its atom's shortest bond.", "A label such as F1 counts that element's sites, in the structure's order.", "r²SCAN can give a metal moments that are too large, or that the real one lacks, and can choose the wrong order."], "caution": "Some of these results are doubtful; see the notes after them.", "values": {"magnetic_order": "ferromagnetic", "kind_of_order_is_decided_in_this_method": false, "net_moment_μB_per_formula_unit": 4.0, "magnetisation_T": 0.13, "site_moments_μB": {"Cd": 0.19, "F1": 0.14, "F2": 0.48}, "spin_polarisation_at_fermi_level_percent": -100, "whole_band_gap_of_the_insulating_spin_eV": 6.56, "list_of_orders": [{"order": "parallel spins", "energy_meV_per_magnetic_atom": 0}, {"order": "parallel spins with other moments on Cd and F", "energy_meV_per_magnetic_atom": 0.3}, {"order": "spins opposed in 2/3 of the F2–F2 pairs at 3.46 Å and 4/9 at 6.74 Å", "energy_meV_per_magnetic_atom": 0.3}, {"order": "spins opposed in 1/3 of the F2–F2 pairs at 3.46 Å and 7/9 at 6.74 Å", "energy_meV_per_magnetic_atom": 3.2}]}, "structure": {"cell": {"a": 11.088, "c": 10.296}, "sites": [["K", "18f", 0.0578, 0.4815, 0.3211], ["Cd", "3a", 0, 0, 0], ["F", "18f", 0.0406, 0.1818, 0.8911], ["F", "18f", 0.0695, 0.4925, 0.0542]], "relaxed_in": "r²SCAN", "starting_structure": "a guess, made by putting other elements into a known structure and scaling its cell"}, "ground_state": {"method": "r²SCAN", "program": "dft", "energy_above_hull_meV_per_atom": 46}, "notes_on_the_results": {"notes": ["By their coarse meshes of k-points, the list's energies can be several meV off.", "The polarisation is averaged over about 0.1 eV, and is negative since it favours the minority spin.", "The magnetic order is undecided, since the lowest states are too close to rank with confidence. One of them has a net moment of 2.0 μB per formula unit, and the values are for another.", "This is the lowest state found from 15 collinear starts. The list's distances and energies, per magnetic atom, are from rougher runs with fewer k-points, on the structure relaxed from parallel spins. With the full k-points, and relaxed only where that promised a gain, the best other state lies 0.4 meV per magnetic atom higher. The list leaves out further states, from +3.4 up. The atoms that count as magnetic here are half of the F.", "The ground state's Fermi level lies less than 0.1 eV above a gap of about 0.5 eV, with 1 electron between them for every 19 atoms, and less than 0.1 eV below a gap of about 0.8 eV, with 1 hole between them for every 19 atoms. It is a half-metal, with its gap in the majority spin. The crystal's carriers and moments are those of holes in its anions' p bands. A functional without exact exchange spreads such holes too far, and so can a hybrid on the same symmetric structure. A real crystal would probably trap them, on single anions or in bonds between two, and not be a magnetic metal."]}}